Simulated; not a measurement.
{"formula": "NaBa3US6", "space_group": "R-3c", "property": "magnetic ordering temperature, exchange couplings and magnons", "method": {"name": "r²SCAN+rVV10 fit to collinear orders' energies, with a classical Monte Carlo", "program": "The DFT code and UppASD 6.0.2", "known_error": "Our tests had too few crystals with such spins to give its error."}, "notes": ["These values belong to the calculated collinear order, which may well not be the real one, and another order would have others.", "The couplings are from the energies of collinear orders, with the relaxed crystal held. 10 runs were made, in cells of up to 44 atoms. The k-meshes have 8 to 27 points.", "The Curie–Weiss temperature is much rougher than an ordering temperature, and can have the wrong sign where couplings compete.", "With the same couplings, quantum spins S would have mean-field and Curie–Weiss temperatures (S + 1)/S times as large as these classical ones.", "The remaining notes are on the crystal's structure and ground state.", "A partly filled 5f shell has several states in r²SCAN, and a calculation can end in one that is up to 0.1 eV per atom above the lowest, with another gap and another ranking of the magnetic orders.", "The ground state's moments on uranium are the spins alone, without the orbital moments that spin–orbit coupling brings. The real moments on uranium, and their order, may be quite different, or they may vanish.", "r²SCAN puts the filled 5f levels of uranium too high and the empty ones too low, so the real gap may be much wider than r²SCAN's.", "With spin–orbit coupling a gap in r²SCAN+rVV10 is usually too narrow, so it needn't be nearer the real one than the gap without.", "r²SCAN+rVV10 can choose the wrong magnetic order, or give one to a crystal that really has none."], "caution": "Some of these results are doubtful; see the notes after them.", "values": {"neel_temperature_K": null}, "structure": {"cell": {"a": 12.177, "c": 14.316}, "sites": [["Na", "6a", 0, 0, 0.25], ["Ba", "18e", 0.371, 0, 0.25], ["U", "6b", 0, 0, 0], ["S", "36f", 0.026, 0.186, 0.3932]], "relaxed_in": "r²SCAN+rVV10", "starting_structure": "a guess, made by putting other elements into another crystal's structure, and relaxing or resizing it with learned potentials"}, "ground_state": {"method": "r²SCAN+rVV10", "program": "dft", "energy_above_hull_meV_per_atom": 0, "magnetic_order": "antiferromagnetic"}, "notes_on_the_results": {"notes": ["Because of the f moments of U, none of the figures below is given as a value.", "They are fitted to E = −Σ J e·e over pairs of unit vectors, so a positive J favours parallel spins. There are 3 couplings, out to 8.5 Å, which take in those of longer bonds. The fit misses the energies by 0.00 meV per spin, where those energies span 1.4 meV per spin. The spins are U 1.0 μB, by the orders' net moments. Spin–orbit coupling is left out, and the functional describes the f moments of U badly, so what follows may be far from the truth. One of the orders lies 0.39 meV per spin below the calculated order.", "The chief couplings in meV, each with the first atom's number of such neighbours and how their spins lie: U–U −0.08 (2 at 7.16 Å, opposed), −0.14 (6 at 7.42 Å, opposed), −0.15 (6 at 8.50 Å, parallel).", "All of one atom's couplings add up to: U +0.13 meV. In such a sum each counts as positive where it favours this order. In the model, parallel spins lie 1.0 meV per spin above this order, with the structure held.", "Cooled in UppASD, the model ends in a spiral or canted state, 0.40 meV per spin below this order. That gain is 86.2% of the cooled state's energy. In that state the U–U pairs at 7.42 Å that are opposed in this order have a mean cosine of −0.12, and the U–U pairs at 8.50 Å that are parallel in this order have a mean cosine of −0.97.", "In a classical Monte Carlo (UppASD) the cooled state orders at 2.4 K, against 3.5 K in mean field. That state isn't the collinear order that was calculated. The order's stiffness depends on distant couplings, which stand in for all longer ones, so the Monte Carlo's figure is rough. The Curie–Weiss temperature is −7.4 K for these classical spins.", "The remaining notes are on the crystal's structure and ground state.", "The spins lie 7.2 Å or more apart and hardly couple, so they would be paramagnetic at all but the lowest temperatures."]}, "run_times": {"this_property": ["r²SCAN+rVV10 single point, 10 runs (spin-polarised): from 17 s (44 atoms, 2×2×2 k-mesh) to 39 s (44 atoms, 12 k-points) on 16 vCPUs, summing to 4.7 min.", "UppASD, classical Heisenberg Monte Carlo temperature scan with the model's ground state (2 spins and 14 couplings per cell, supercells of some thousands of spins): 47 s on 16 vCPUs (AMD EPYC).", "Together these used 88 vCPU-minutes."]}}